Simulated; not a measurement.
{"material": "Cmcm SrSn(010) on F-43m YNiBi(110)", "family": "metals on semiconductors and insulators", "design": {"substrate": "YNiBi", "film": "SrSn", "fit": 1}, "method": "One abrupt interface between two stoichiometric slabs in vacuum, at 0 K, with the film strained to the substrate. Indices are on the axes of each space group's standard setting. Each crystal was relaxed beforehand in r²SCAN+rVV10 in VASP. The learned potential PET-MAD ranked its faces and endings, and with D3 chose the arrangement, and but for magnetic metals and some other magnets set the film's thinning and inner displacements and each slab's far face, which DFT holds as they are. r²SCAN+rVV10 in our DFT code (PAW, 480 eV, dipole correction) relaxed up to 6 Å on each side of the interface, and the same atoms of each slab alone, for up to three pairs of endings. The values are those of the pair with the highest work of separation less the cost of its two cuts, which is the potential's less what the bare slabs gain in DFT. Band edges are those of the unstrained bulk crystals in HSE06, plus any spin–orbit shift from r²SCAN in VASP, lined up by the atoms' potentials in each slab's middle, and followed to the interface along any field there.", "check_against_measurements": {"summary": "The barriers were compared with published measurements on 249 pairs, whatever face was measured and with a pair's two barriers related by its measured gap, and were 0.45 eV off for electrons and 0.53 for holes (root mean square), with the largest misses on wide gaps. Their differences between two substrates under one metal beat predicting none, though for electrons only narrowly without the gaps of over 5 eV, but those between two metals on one substrate didn't: they were 0.44 eV off against 0.38, though 70% of those measured at 0.2 eV or more had the right sign. The works were compared with those of 62 pairs, mostly from liquid drops on ceramics or glass and then raised by 28% (the median by which the solid metals' calculated surface energies exceed their liquids' measured surface tensions), and were 0.76 J/m² too high on average, most of all on nitrides, SiC and diamond, and their differences were worse than predicting none (1.04 against 0.54 J/m²). The dipole is unchecked. Where two metals' barriers were calculated to differ by 0.65 eV or more, the measured difference was typically a third of that, so a ranking of metals is the calculation's, and may not hold in real contacts. The 25 electron barriers that were calculated at 0.6 eV or less, with 1.5 eV or more for holes, were 0.5 eV too low on average. About a fifth of the library was added after this comparison: most of its magnets, ordered alloys and semimetals, every crystal of over 24 atoms, and those with Pr, Nd or a noble gas. Eleven electron barriers with those metals, seven of them Cr's, were then 0.77 eV off, or 0.43 without Cr on BN, which was 2.2 eV too low. Three more were stopped unfinished.", "properties": {"electron barrier": {"bar": "missed, with an error in a change of substrate of 0.63 eV, against a bar of 0.40 and 1.31 for predicting no change", "least_change_taken_as_resolved": "0.65 eV"}, "hole barrier": {"bar": "missed, with an error in a change of substrate of 0.80 eV, against a bar of 0.40 and 1.71 for predicting no change", "least_change_taken_as_resolved": "0.8 eV"}}, "failed": {"a barrier's change between two metals on one substrate": "an error of 0.44 eV, against a bar of 0.40 and 0.38 for predicting no change", "work of separation": "an error in a change of 1.04 J/m², against a bar of 0.45 and 0.54 for predicting no change"}}, "known_limit": "Against measurements of liquid metals on crystals with a gap, this method's works of separation did worse than predicting no change. They are those of ideal, clean faces, and can be many times the measured ones, above all on diamond, SiC and nitrides. Our DFT code often warns that a k-mesh, which is shifted off Γ, lacks the crystal's symmetry. For 107 bulk crystals with that warning, the HSE06 gaps were within 0.1 eV of VASP's. Its effect on the slabs is untested.", "warnings": ["Spin–orbit coupling may close or invert YNiBi's gap, which these edges don't allow for, so they may be out by a few tenths of an eV.", "Nothing tests how far the two crystals would react in time, or whether this interface could be grown. Other faces, endings or oxygen contents can give very different values."], "caution": "Some of these results are doubtful; see the notes after them.", "substrate": {"formula": "YNiBi", "space_group": "F-43m", "lattice_lengths_A": [6.427, 6.427, 6.427], "face": "(110)", "cells_in_the_ending": 1, "outer_planes_before_relaxing": "YNiBi, YNiBi at 2.3 Å", "on_the_relaxed_bare_face": "each element's outermost atom lies at a depth of 0.0 Å for Bi, 0.2 Å for Y and 0.4 Å for Ni", "hse06_gap_eV": 0.22, "r2scan_rvv10_gap_without_spin_orbit_coupling_eV": 0.3, "spin_orbit_coupling_included": true, "bare_ionisation_energy_eV": 3.67, "bare_electron_affinity_eV": 3.45}, "film": {"formula": "SrSn", "space_group": "Cmcm", "lattice_lengths_A": [5.071, 12.067, 4.5], "face": "(010)", "cells_in_the_ending": 1, "outer_planes_before_relaxing": "Sr, Sn at 0.7 Å, Sn at 2.6 Å", "on_the_relaxed_bare_face": "each element's outermost atom lies at a depth of 0.0 Å for Sr and 0.6 Å for Sn", "note": "The lattice lengths are the unstrained crystal's, and the bare levels the strained film's.", "bare_work_function_eV": 2.15}, "fit": "4 cells of SrSn(010) on 3 of YNiBi(110), with [001] along [1-10], in 87.6 Å² and 122 atoms; the film is strained by +1.0% and −4.9% in the plane and +1.1% along its normal", "values": {"electron_barrier_eV": 0.24, "hole_barrier_eV": -0.02, "work_of_separation_J_per_m2": 1.09, "shortest_distance_across_A": 2.99, "interface_dipole_eV": -1.54}, "standard_errors": {"electron_barrier_eV": 0.2, "hole_barrier_eV": 0.2, "interface_dipole_eV": 0.2}, "definitions": {"electron_barrier_eV": "The substrate's conduction edge less the Fermi level.", "hole_barrier_eV": "The Fermi level less the substrate's valence edge.", "work_of_separation_J_per_m2": "The energy to part the interface into two relaxed slabs, with the film still strained.", "shortest_distance_across_A": "The shortest distance between an atom of the substrate and one of the film.", "interface_dipole_eV": "How far joining raises the film's levels against the substrate's, from where a common vacuum level puts them.", "standard_errors": "Rough allowances for tied endings, a field in a slab, charge in r²SCAN's bands or a semimetal's gap on the k-mesh. They aren't statistical, and leave out the method's own error."}, "search": ["the learned potential PET-MAD, with D3's dispersion, relaxed 32 placings, and has a work of separation of 1.08 J/m² for this one", "YNiBi ends, before relaxing and in one cell of its face, in YNiBi, YNiBi at 2.3 Å", "SrSn ends, before relaxing and in one cell of its face, in Sr, Sn at 0.7 Å, Sn at 2.6 Å"], "other_endings": [], "bonding": "shortest distance across 2.99 Å (Sr–Ni, the film's atom first); contacts within 1.17 times their covalent radii and 0.7 Å of both atoms' shortest: Sr–Ni 3.4 per nm² at 2.99–3.35 Å, Sn–Y 3.4 per nm² at 3.33–3.68 Å, Sr–Bi 6.8 per nm² at 3.43–3.89 Å, Sr–Y 2.3 per nm² at 3.75 Å", "structure": {"cell_A": [[4.545, 0.0, 0.0], [0.0, 19.282, 0.0], [0.0, 0.0, 46.08]], "symbols": "Y Ni Bi Y Ni Bi Y Ni Bi Y Ni Bi Y Ni Bi Y Ni Bi Y Ni Bi Y Ni Bi Y Ni Bi Y Ni Bi Y Ni Bi Y Ni Bi Y Ni Bi Y Ni Bi Y Ni Bi Y Ni Bi Y Ni Bi Y Ni Bi Y Ni Bi Y Ni Bi Y Ni Bi Y Ni Bi Y Ni Bi Y Ni Bi Y Ni Bi Y Ni Bi Y Ni Bi Y Ni Bi Y Ni Bi Y Ni Bi Sr Sn Sn Sr Sr Sn Sn Sr Sr Sn Sn Sr Sr Sn Sn Sr Sr Sn Sn Sr Sr Sn Sn Sr Sr Sn Sn Sr Sr Sn Sn Sr", "substrate_atoms": 90, "positions_from_the_learned_potential_A": [[2.27, 3.21, 6.87], [4.54, 1.53, 7.02], [2.27, 0.04, 6.7], [4.54, 19.28, 9.09], [2.27, 4.82, 9.08], [4.54, 3.23, 9.11], [2.27, 3.21, 11.38], [0.0, 1.61, 11.38], [2.27, 0.0, 11.38], [0.0, 0.0, 13.66], [2.27, 4.82, 13.66], [0.0, 3.21, 13.66], [2.27, 3.21, 15.93], [0.0, 1.61, 15.93], [2.27, 0.0, 15.93], [0.0, 0.0, 18.2], [2.27, 4.82, 18.2], [0.0, 3.21, 18.2], [2.27, 3.21, 20.47], [0.0, 1.61, 20.47], [2.27, 0.0, 20.47], [0.0, 19.27, 22.73], [2.28, 4.83, 22.74], [0.0, 3.21, 22.74], [2.27, 3.23, 25.03], [0.0, 1.6, 24.99], [2.27, 0.05, 24.99], [0.0, 19.28, 27.36], [2.27, 4.82, 27.24], [0.0, 3.17, 27.26], [2.27, 9.63, 6.87], [4.54, 7.96, 7.02], [2.27, 6.47, 6.7], [4.54, 6.43, 9.09], [2.27, 11.25, 9.08], [4.54, 9.66, 9.11], [2.27, 9.64, 11.38], [0.0, 8.03, 11.38], [2.27, 6.43, 11.38], [0.0, 6.43, 13.66], [2.27, 11.25, 13.66], [0.0, 9.64, 13.66], [2.27, 9.64, 15.93], [0.0, 8.03, 15.93], [2.27, 6.43, 15.93], [0.0, 6.43, 18.2], [2.27, 11.25, 18.2], [0.0, 9.64, 18.2], [2.27, 9.64, 20.47], [0.0, 8.03, 20.47], [2.27, 6.43, 20.47], [0.0, 6.43, 22.75], [2.27, 11.24, 22.76], [4.54, 9.64, 22.77], [2.27, 9.64, 25.09], [4.54, 8.03, 25.05], [2.27, 6.45, 25.03], [4.54, 6.31, 27.29], [2.28, 11.27, 27.23], [0.0, 9.64, 27.48], [2.27, 16.06, 6.87], [4.54, 14.38, 7.02], [2.27, 12.9, 6.7], [4.54, 12.85, 9.09], [2.27, 17.68, 9.08], [4.54, 16.09, 9.11], [2.27, 16.07, 11.38], [0.0, 14.46, 11.38], [2.27, 12.86, 11.38], [0.0, 12.86, 13.66], [2.27, 17.68, 13.66], [0.0, 16.07, 13.66], [2.27, 16.07, 15.93], [0.0, 14.46, 15.93], [2.27, 12.86, 15.93], [0.0, 12.86, 18.2], [2.27, 17.68, 18.2], [0.0, 16.07, 18.2], [2.27, 16.07, 20.47], [0.0, 14.46, 20.47], [2.27, 12.86, 20.47], [0.0, 12.84, 22.75], [2.27, 17.68, 22.72], [0.0, 16.07, 22.72], [2.27, 16.07, 24.98], [0.0, 14.45, 25.01], [2.27, 12.86, 25.04], [4.54, 12.94, 27.34], [2.27, 17.68, 27.04], [0.0, 16.15, 27.25], [4.54, 0.04, 39.38], [2.27, 16.91, 38.8], [4.54, 2.46, 36.87], [2.27, 0.04, 36.12], [4.54, 2.53, 33.2], [2.27, 0.07, 32.55], [4.54, 0.06, 30.67], [2.27, 16.81, 29.87], [4.54, 14.5, 39.38], [2.27, 12.09, 38.8], [4.54, 16.92, 36.87], [2.27, 14.5, 36.12], [4.54, 16.89, 33.24], [2.27, 14.44, 32.6], [4.54, 14.35, 30.68], [2.27, 11.83, 30.14], [4.54, 9.68, 39.38], [2.27, 7.27, 38.8], [4.54, 12.1, 36.87], [2.27, 9.68, 36.12], [4.54, 12.12, 33.48], [2.27, 9.64, 32.94], [4.54, 9.67, 31.17], [2.27, 7.57, 30.0], [4.54, 4.86, 39.38], [2.27, 2.45, 38.8], [4.54, 7.28, 36.87], [2.27, 4.86, 36.12], [4.54, 7.18, 33.45], [2.27, 4.94, 32.49], [4.54, 5.07, 30.56], [2.27, 2.61, 29.77]], "relaxed_positions_A": [[2.27, 3.21, 6.87], [4.54, 1.53, 7.02], [2.27, 0.04, 6.7], [4.54, 19.28, 9.09], [2.27, 4.82, 9.08], [4.54, 3.23, 9.11], [2.27, 3.21, 11.38], [0.0, 1.61, 11.38], [2.27, 0.0, 11.38], [0.0, 0.0, 13.66], [2.27, 4.82, 13.66], [0.0, 3.21, 13.66], [2.27, 3.21, 15.93], [0.0, 1.61, 15.93], [2.27, 0.0, 15.93], [0.0, 0.0, 18.2], [2.27, 4.82, 18.2], [0.0, 3.21, 18.2], [2.27, 3.21, 20.47], [0.0, 1.61, 20.47], [2.27, 0.0, 20.47], [-0.0, 19.27, 22.73], [2.27, 4.84, 22.74], [-0.0, 3.21, 22.74], [2.27, 3.24, 25.02], [-0.0, 1.59, 24.96], [2.27, 0.06, 24.99], [-0.0, 19.27, 27.31], [2.27, 4.8, 27.27], [-0.0, 3.14, 27.25], [2.27, 9.63, 6.87], [4.54, 7.96, 7.02], [2.27, 6.47, 6.7], [4.54, 6.43, 9.09], [2.27, 11.25, 9.08], [4.54, 9.66, 9.11], [2.27, 9.64, 11.38], [0.0, 8.03, 11.38], [2.27, 6.43, 11.38], [0.0, 6.43, 13.66], [2.27, 11.25, 13.66], [0.0, 9.64, 13.66], [2.27, 9.64, 15.93], [0.0, 8.03, 15.93], [2.27, 6.43, 15.93], [0.0, 6.43, 18.2], [2.27, 11.25, 18.2], [0.0, 9.64, 18.2], [2.27, 9.64, 20.47], [0.0, 8.03, 20.47], [2.27, 6.43, 20.47], [-0.0, 6.42, 22.75], [2.27, 11.24, 22.76], [4.54, 9.63, 22.77], [2.27, 9.65, 25.08], [4.54, 8.0, 25.02], [2.27, 6.45, 25.05], [4.54, 6.28, 27.27], [2.27, 11.26, 27.24], [-0.0, 9.61, 27.48], [2.27, 16.06, 6.87], [4.54, 14.38, 7.02], [2.27, 12.9, 6.7], [4.54, 12.85, 9.09], [2.27, 17.68, 9.08], [4.54, 16.09, 9.11], [2.27, 16.07, 11.38], [0.0, 14.46, 11.38], [2.27, 12.86, 11.38], [0.0, 12.86, 13.66], [2.27, 17.68, 13.66], [0.0, 16.07, 13.66], [2.27, 16.07, 15.93], [0.0, 14.46, 15.93], [2.27, 12.86, 15.93], [0.0, 12.86, 18.2], [2.27, 17.68, 18.2], [0.0, 16.07, 18.2], [2.27, 16.07, 20.47], [0.0, 14.46, 20.47], [2.27, 12.86, 20.47], [-0.0, 12.84, 22.75], [2.27, 17.68, 22.72], [-0.0, 16.06, 22.72], [2.27, 16.08, 24.98], [-0.0, 14.42, 25.0], [2.27, 12.88, 25.05], [4.54, 12.93, 27.33], [2.27, 17.69, 27.05], [-0.0, 16.13, 27.25], [4.55, 0.06, 39.45], [2.27, 16.92, 38.86], [4.54, 2.47, 36.93], [2.27, 0.06, 36.19], [4.54, 2.54, 33.18], [2.27, 0.07, 32.56], [4.54, 0.01, 30.64], [2.27, 16.77, 29.89], [4.55, 14.52, 39.45], [2.27, 12.1, 38.86], [4.54, 16.93, 36.93], [2.27, 14.52, 36.19], [4.54, 16.89, 33.27], [2.27, 14.42, 32.66], [4.54, 14.35, 30.73], [2.27, 11.83, 30.17], [4.55, 9.7, 39.45], [2.27, 7.28, 38.86], [4.54, 12.11, 36.93], [2.27, 9.7, 36.19], [4.54, 12.12, 33.55], [2.27, 9.64, 33.0], [4.54, 9.68, 31.21], [2.27, 7.63, 29.93], [4.55, 4.88, 39.45], [2.27, 2.46, 38.86], [4.54, 7.29, 36.93], [2.27, 4.88, 36.19], [4.54, 7.19, 33.48], [2.27, 4.96, 32.47], [4.54, 5.08, 30.5], [2.27, 2.55, 29.75]], "largest_force_eV_per_A": 0.014}, "notes_on_the_results": {"warnings": ["The Fermi level has reached r²SCAN's own valence band, whose carriers hold it back, so the barriers are less sure. The edges are read just behind the relaxed atoms.", "A negative barrier's size isn't reliable, since the edges were corrected after the charge had settled, and the k-mesh misses the band's extremum. It means that there is little or no barrier, and that the other is about the gap."]}, "run_times": ["structure search with the learned potential PET-MAD and D3 (122 atoms): 106 s on 16 vCPUs (Intel Xeon).", "r²SCAN+rVV10 potentials and edges of a bulk crystal in our DFT code (3 atoms): 10 s on 16 vCPUs (AMD EPYC).", "HSE06 band edges of a bulk crystal in our DFT code (3 atoms): 12 s on 16 vCPUs (AMD EPYC).", "r²SCAN+rVV10 relaxation of a slab in our DFT code, 2 runs (90 to 122 atoms): 508 to 735 s each on 16 vCPUs (Intel Xeon).", "r²SCAN+rVV10 single point of a slab in our DFT code (122 atoms): 233 s on 60 vCPUs (Intel Xeon).", "r²SCAN+rVV10 single point of a slab in our DFT code (90 atoms): 486 s on 16 vCPUs (Intel Xeon).", "r²SCAN+rVV10 relaxation of a slab in our DFT code (32 atoms): 78 s on 16 vCPUs (Intel Xeon).", "r²SCAN+rVV10 single point of a slab in our DFT code (32 atoms): 105 s on 16 vCPUs (Intel Xeon)."]}